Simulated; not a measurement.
{"property": "nucleation of a metal on a surface: a small cluster, flat against heaped", "metal": "Co", "atoms": 6, "substrate": "hydroxylated monoclinic HfO₂(-111), with 2.3 terminal OH and 2.3 bridging OH per nm²", "series": ["Co clusters on hydroxylated monoclinic HfO₂(-111), with 2.3 terminal OH and 2.3 bridging OH per nm², by the number of atoms", "Clusters of 6 atoms on hydroxylated monoclinic HfO₂(-111), with 2.3 terminal OH and 2.3 bridging OH per nm², by the metal", "Clusters of 6 Co atoms, by the substrate"], "slab": "The slab was cut from the bulk crystal, with 3 trilayers, of which the lowest is held. Water was split on it, at places that were sought with the learned potential PET-MAD and ranked in r²SCAN+rVV10. Its back has the same ending, which is held too. Its cell has 126 atoms. A terminal OH can lean over to bridge two Hf at almost no change of energy, so an adsorbate can move it. On the like face of ZrO₂ every OH is bridging.", "method": "Plane-wave PAW DFT, with a dipole correction, a 2×2 k-mesh and 0.03 eV of Gaussian smearing, from which the energies are extrapolated to none. r²SCAN+rVV10 (cutoff 570 eV) chose the structures. PBEsol (510 eV) and rev-vdW-DF2 (510 eV) relaxed those again wherever they give a value, with no wider search. All are on r²SCAN+rVV10's lattice. HSE06+D3(BJ) (510 eV) gives single points on r²SCAN+rVV10's structures. In the DFT code each final energy had a search for lower electronic states with collinear spins, which doesn't try every magnetic order. There is no spin–orbit, zero-point or thermal term, and no vibrations were calculated. The free atom is in each method's lowest state, which needn't be the real atom's.", "search": "The learned potentials PET-MAD-S v1.6.0 and PET-OMat-S v1.0.0 (with D3) and a third one relaxed 510 random, grown and altered starts, and any that split or came within 4.3 Å of its periodic image was dropped. r²SCAN+rVV10 at 450 eV on a 1×1 k-mesh shifted off Γ began to relax 25 of their low structures, and went on with 9, of which 6 had the full settings. A potential also chose some of the relaxations' steps, but every structure here ends on DFT's own forces (at most 0.06 eV/Å, or 0.08 in the other relaxed methods).", "definitions": "A cluster is heaped if an atom sits on top of others, or stands over 1.2 Å above one and clearly further from the slab, so an upright one counts. Any other is called flat, and can be tilted, puckered or even three-dimensional. Either may be a saddle. One under which a bond of the slab has parted counts apart, as reacted. Reactions, alloying and defects weren't searched for. But for their difference, the energies are of the lower of flat and heaped, and a positive binding is a gain.", "known_errors": "This method missed our own marks against measurements. In r²SCAN+rVV10, dimers' binding on metals had a median error of 47% (0.09 eV; always guessing the measured median gives 34%), too strong in 6 of 14, with the right sign in 10 of 11 changes over 0.1 eV. Lone atoms' binding, nearly all on metals, had a median error of 26% (0.53 eV; always guessing the measured median gives 15%), too strong in 21 of 26, with the right sign in 48 of 62 changes over 0.1 eV. Whether the flat cluster of six is the lower gave the observed wetting in 50 of 59 pairs, and wrongly said 'wets' in 9 and 'does not wet' in 0, while guessing that metals alone are wetted gets 50. No nitride, silica or passivated face was among these. A search of twice the effort from another seed, on 25 random pairs of this sort, ended over 0.1 eV lower for 8 of 129 structures and as much higher for 1 (by at most 1.2 eV, or 11% of that one's binding against free atoms). It found 6 forms that the first hadn't, and missed 3. With a denser mesh (and a metal one layer thicker) or a wider sheet, the binding per atom of 12 clusters of four against free atoms moved by at most 0.09 eV (2%). Heaped less flat moved by at most 0.11 eV (10% of its mean size), but for one case whose new search missed the lowest heap, by 2.0 eV.", "doubts": ["Some of these results are doubtful; see the notes after them."], "energies_eV": {"heaped less flat, for the whole cluster (positive if flat is lower)": {"r²SCAN+rVV10": -0.43, "PBEsol": -0.63, "rev-vdW-DF2": -0.69, "HSE06+D3(BJ)": -0.27}, "binding per atom, against lone adatoms": {"r²SCAN+rVV10": 0.99, "PBEsol": 0.93, "rev-vdW-DF2": 0.9, "HSE06+D3(BJ)": 0.94}, "binding of the last atom, against a lone adatom": {"r²SCAN+rVV10": 1.1, "PBEsol": 1.0, "rev-vdW-DF2": 1.18}, "energy per atom over the bulk metal": {"r²SCAN+rVV10": 1.8, "PBEsol": 2.02, "rev-vdW-DF2": 1.86}, "binding per atom, against free atoms": {"r²SCAN+rVV10": 3.09, "PBEsol": 3.8, "rev-vdW-DF2": 3.31, "HSE06+D3(BJ)": 2.25}, "binding against two clusters, of 4 and 2 atoms": {"r²SCAN+rVV10": 1.24, "PBEsol": 1.99, "rev-vdW-DF2": 1.81, "HSE06+D3(BJ)": 0.43}, "binding against two clusters, of 3 and 3 atoms": {"r²SCAN+rVV10": 1.25, "PBEsol": 1.9, "rev-vdW-DF2": 1.61}}, "agreement_on_the_sign": {"heaped less flat, for the whole cluster (positive if flat is lower)": "all 4 methods agree", "binding per atom, against lone adatoms": "all 4 methods agree"}, "reacted_over_the_lowest_intact_in_r²SCAN+rVV10_eV": -0.76, "structures_in_r²SCAN+rVV10": {"surface_cell_ang": [[11.87, 0.0], [-4.94, 11.03]], "flat": {"shape": "planar", "raised_atoms": 0, "distances_between_neighbours_ang": [2.28, 2.28, 2.31, 2.32, 2.32, 2.34, 2.35, 2.39, 2.59], "each_atom's_nearest_in_the_slab_ang": ["O 2.02", "O 2.00", "O 2.03", "O 2.03, O 2.23", "O 2.21, H 2.45", "O 2.08"], "heights_over_the_clean_slab's_highest_atom_but_H_ang": [0.81, 0.47, 0.81, 0.51, 0.89, 0.72], "largest_move_of_a_slab_atom_but_H_ang": 0.99, "bader_charge_e": 0.62, "atoms'_Hirshfeld_moments_muB": [2.0, 1.9, 2.0, 2.0, 2.0, 2.3], "moment_of_the_cell_muB": 12.0, "highest_filled_and_lowest_empty_level_on_the_mesh_from_the_vacuum_eV": [-3.74, -2.95], "binding_within_the_cluster_lifted_off_and_frozen_eV": 12.11, "binding_of_that_frozen_cluster_to_the_slab_eV": 6.02, "distance_to_its_periodic_image_ang": 7.7, "atoms_from_its_middle_ang": ["Co -0.86 -2.04 0.11", "Co -0.15 0.16 -0.23", "Co 1.90 1.09 0.11", "Co 0.11 2.54 -0.19", "Co 1.41 -1.44 0.19", "Co -2.40 -0.31 0.02"], "nearest_slab_atoms_ang": ["O -0.25 0.08 -2.23", "O -2.11 -3.51 -0.49", "O 3.77 0.73 -0.59", "O -1.56 3.62 -0.56", "O -3.21 1.15 -1.23", "O 2.52 -2.71 -1.25", "O 0.49 3.77 -2.01", "H -2.63 1.88 -0.93", "H 2.20 -3.53 -0.83", "H -2.95 -3.56 -0.01", "Hf 0.75 -1.77 -2.35", "H 4.46 0.40 0.00", "Hf 0.98 1.68 -2.54", "H -2.31 3.73 0.04", "O -3.37 -1.45 -2.49", "O -0.10 -3.78 -2.13", "Hf -2.12 0.09 -2.96", "H 2.76 3.96 -0.72", "O 2.14 -0.24 -2.64", "O 2.96 2.25 -2.69", "Hf -2.17 -3.30 -2.56", "Hf -1.56 4.06 -2.65"]}, "heaped": {"shape": "three-dimensional", "raised_atoms": 2, "distances_between_neighbours_ang": [2.21, 2.28, 2.28, 2.29, 2.32, 2.37, 2.42, 2.43, 2.47, 2.48, 2.51, 2.82], "each_atom's_nearest_in_the_slab_ang": ["O 2.00", "O 4.08", "O 1.99", "O 3.73", "O 2.03, O 2.21", "O 2.01, O 2.25"], "heights_over_the_clean_slab's_highest_atom_but_H_ang": [0.65, 2.4, 0.57, 2.19, 0.38, 0.13], "largest_move_of_a_slab_atom_but_H_ang": 2.49, "bader_charge_e": 0.49, "atoms'_Hirshfeld_moments_muB": [1.9, 2.3, 1.8, 2.4, 1.8, 1.9], "moment_of_the_cell_muB": 12.0, "highest_filled_and_lowest_empty_level_on_the_mesh_from_the_vacuum_eV": [-3.68, -2.92], "binding_within_the_cluster_lifted_off_and_frozen_eV": 13.25, "binding_of_that_frozen_cluster_to_the_slab_eV": 5.32, "distance_to_its_periodic_image_ang": 7.7, "atoms_from_its_middle_ang": ["Co 2.17 -0.86 -0.41", "Co 1.04 0.09 1.35", "Co -0.14 -1.09 -0.48", "Co -1.15 0.32 1.14", "Co 0.22 1.16 -0.67", "Co -2.13 0.38 -0.92"], "nearest_slab_atoms_ang": ["O -0.35 -2.28 -2.06", "O 3.78 -1.90 -0.96", "O -3.23 -1.16 -1.59", "O -0.03 3.11 -1.18", "O 0.73 1.54 -2.79", "O -3.32 1.32 -2.58", "H 4.58 -1.90 -0.42", "H -3.43 -1.91 -1.02", "H -0.41 3.76 -0.58", "Hf 1.01 -0.48 -2.84", "Hf -1.33 1.97 -2.95", "O 3.05 0.10 -2.94", "O 2.12 -2.34 -2.97", "O -1.07 -0.11 -3.66", "Hf -4.78 -0.22 -2.76", "Hf 1.51 3.56 -2.66", "H 3.07 -4.03 -1.17", "Hf 4.09 -1.73 -3.05"]}, "reacted": {"shape": "three-dimensional", "distances_between_neighbours_ang": [2.23, 2.27, 2.29, 2.3, 2.31, 2.35, 2.37, 2.39, 2.39, 2.43, 2.44, 2.62], "each_atom's_nearest_in_the_slab_ang": ["O 1.89", "H 1.64", "O 1.94", "O 2.03", "H 1.68, O 1.81", "H 3.32"], "heights_over_the_clean_slab's_highest_atom_but_H_ang": [0.61, 2.57, 1.05, 0.48, 1.48, 2.21], "slab_bonds_parted": {"H–O": 1}, "largest_move_of_a_slab_atom_but_H_ang": 0.4, "bader_charge_e": 1.26, "atoms'_Hirshfeld_moments_muB": [1.8, 1.9, 2.0, 1.9, 2.1, 2.3], "moment_of_the_cell_muB": 12.0, "highest_filled_and_lowest_empty_level_on_the_mesh_from_the_vacuum_eV": [-4.0, -3.29], "distance_to_its_periodic_image_ang": 8.1, "atoms_from_its_middle_ang": ["Co -0.61 -0.74 -0.79", "Co -0.02 0.31 1.17", "Co 1.61 -0.50 -0.35", "Co 0.44 1.46 -0.92", "Co -1.64 1.51 0.08", "Co 0.21 -2.04 0.82"], "nearest_slab_atoms_ang": ["H -1.12 1.42 1.67", "O -2.57 2.09 -1.36", "O -1.08 -1.33 -2.53", "O 3.15 -1.20 -1.30", "O -0.11 2.40 -2.63", "H 4.00 -1.30 -0.86", "H -3.35 0.55 -1.64", "Hf 0.27 0.28 -3.24", "O 2.42 3.46 -2.02", "O 2.27 0.87 -3.26", "H 2.28 -3.33 -1.44", "O 1.35 -1.54 -3.32", "Hf 0.09 -3.16 -2.99"]}}, "states_in_HSE06+D3(BJ)": {"flat": {"moment_of_the_cell_muB": 12.0, "highest_filled_and_lowest_empty_level_on_the_mesh_from_the_vacuum_eV": [-3.69, -2.26]}, "heaped": {"moment_of_the_cell_muB": 12.0, "highest_filled_and_lowest_empty_level_on_the_mesh_from_the_vacuum_eV": [-3.82, -2.45]}, "clean slab": {"band_edges_from_the_vacuum_on_a_2x2_mesh_through_Gamma_eV": [-7.74, -1.76]}, "D3's_part_of_heaped_less_flat_which_can_jump_with_coordination_eV": 0.24}, "lone_adatom": {"binding_against_the_free_atom_eV": {"r²SCAN+rVV10": 2.1, "PBEsol": 2.87, "rev-vdW-DF2": 2.41, "HSE06+D3(BJ)": 1.32}, "in_r²SCAN+rVV10": {"each_atom's_nearest_in_the_slab_ang": ["O 1.87, O 1.89"], "heights_over_the_clean_slab's_highest_atom_but_H_ang": [0.02], "largest_move_of_a_slab_atom_but_H_ang": 1.3, "bader_charge_e": 0.28, "atoms'_Hirshfeld_moments_muB": [1.3], "moment_of_the_cell_muB": 1.0, "highest_filled_and_lowest_empty_level_on_the_mesh_from_the_vacuum_eV": [-3.86, -2.06]}}, "free_atom's_unpaired_electrons": {"r²SCAN+rVV10": 3.0, "PBEsol": 3.0, "rev-vdW-DF2": 3.0, "HSE06+D3(BJ)": 3.0}, "bulk_metal_cohesive_energy_eV": {"r²SCAN+rVV10": 4.89, "PBEsol": 5.82, "rev-vdW-DF2": 5.17}, "fcc_Co_over_the_hcp_that_is_the_reference_eV": {"r²SCAN+rVV10": -0.04, "PBEsol": 0.02, "rev-vdW-DF2": 0.02}, "clean_slab_in_r²SCAN+rVV10": {"band_edges_from_the_vacuum_on_a_2x2_mesh_through_Gamma_eV": [-7.01, -2.15]}, "other_runs": "Those of the lone adatom, the clean slab and the other references are in this pair's record of two atoms, and each smaller cluster's in its own.", "notes_on_the_results": {"doubts": ["With 3 and 6 Co a reacted structure lies lower in r²SCAN+rVV10, so the intact ones that the energies use are only metastable.", "The program questioned the state or energy of the heaped cluster in HSE06+D3(BJ) (dispersion_reference_change, lost_charge_order)."]}, "run_times": ["relaxations with a learned potential, and not DFT, 5 runs (132 atoms): 2 to 21 s each on one shared H100.", "search for a cluster's structures on the learned potential PET-MAD-S v1.6.0 (132 atoms): 1,769 s on 8 vCPUs (AMD EPYC).", "search for a cluster's structures on the learned potential PET-OMat-S v1.0.0 (132 atoms): 1,010 s on 8 vCPUs (Intel Xeon).", "r²SCAN+rVV10 points of a first look at a cluster, in the DFT code, 9 runs (132 atoms): 567 to 2,775 s each on 8 vCPUs (AMD EPYC, AMD EPYC 9755, Intel Xeon).", "r²SCAN+rVV10 points of a first look at a cluster (first steps chosen on PET-MAD-S v1.6.0, corrected to them), in the DFT code, 8 runs (132 atoms): 543 to 1,483 s each on 8 vCPUs (AMD EPYC 9755, Intel Xeon).", "r²SCAN+rVV10 points of a first look at a cluster (first steps chosen on PET-OMat-S v1.0.0, corrected to them), in the DFT code, 8 runs (132 atoms): 469 to 3,023 s each on 8 vCPUs (AMD EPYC, AMD EPYC 9755, Intel Xeon).", "r²SCAN+rVV10 points that relax a cluster (first steps chosen on PET-OMat-S v1.0.0, corrected to them), in the DFT code, 4 runs (132 atoms): 663 to 2,197 s each on 8 vCPUs (AMD EPYC, AMD EPYC 9755, Intel Xeon).", "r²SCAN+rVV10 points that relax a cluster, in the DFT code, 4 runs (132 atoms): 638 to 954 s each on 8 vCPUs (AMD EPYC, AMD EPYC 9755, Intel Xeon).", "r²SCAN+rVV10 points that relax a cluster (first steps chosen on PET-MAD-S v1.6.0, corrected to them), in the DFT code (132 atoms): 896 s on 8 vCPUs (AMD EPYC).", "r²SCAN+rVV10 points that relax a cluster, with the search for lower states (first steps chosen on PET-OMat-S v1.0.0, corrected to them), in the DFT code, 3 runs (132 atoms): 5,389 to 20,142 s each on 16 vCPUs (Intel Xeon).", "r²SCAN+rVV10 points that relax a cluster, with the search for lower states, in the DFT code, 3 runs (132 atoms): 4,172 to 8,661 s each on 16 vCPUs (AMD EPYC, Intel Xeon).", "PBEsol points that relax a cluster, with the search for lower states (first steps chosen on PET-OMat-S v1.0.0, corrected to them), in the DFT code (132 atoms): 1,778 s on 16 vCPUs (Intel Xeon).", "rev-vdW-DF2 points that relax a cluster, with the search for lower states (first steps chosen on PET-OMat-S v1.0.0, corrected to them), in the DFT code (132 atoms): 1,443 s on 16 vCPUs (AMD EPYC).", "HSE06+D3(BJ) single point of a cluster on its slab, with the search for lower states, in the DFT code, 2 runs (132 atoms): 581 to 636 s each on one H100.", "r²SCAN+rVV10 single points of a cluster lifted off its slab, with the search for lower states, in the DFT code, 2 runs (6 atoms): 1,020 to 1,756 s each on 8 vCPUs (Intel Xeon).", "PBEsol points that relax a cluster, with the search for lower states, in the DFT code (132 atoms): 4,309 s on 16 vCPUs (Intel Xeon).", "rev-vdW-DF2 points that relax a cluster, with the search for lower states, in the DFT code (132 atoms): 2,715 s on 16 vCPUs (Intel Xeon)."]}